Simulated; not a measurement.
{"formula": "Sb2Po2S", "space_group": "R-3m", "property": "orbital make-up of the electronic states", "method": {"name": "r²SCAN+rVV10, with Löwdin's projections of the states", "program": "our DFT code", "known_error": "In our tests on 61 crystals, our DFT code and VASP agreed within 0.05 eV on a centre and 1 point on a share nine times in ten, but another choice of orbitals often changes a share by 10 to 60% of itself, and typically moves a centre by 0.1 eV, or by 0.3 for an early metal's d and 0.7 for a metal's p."}, "notes": ["Our DFT code projects the states on free atoms' orbitals, made orthogonal by Löwdin's method, and our own script averages over energy, so counts and shares are approximate.", "A shell's centre is the mean energy of the middle 80% of its filled states, over all its element's atoms, and its marks are the means around their 10% and 90% points. Its count includes its share of the bonds, so a formally empty shell has one too.", "Energies are from the Fermi level, and states are counted down to −17 eV. A shell may have gaps between its marks, so its centre is a mean and needn't be a level. Weight in a distant band can pull a mark far out, and the centre too.", "Densities of states are of both spins, and are converged to about 5%, except beside narrow peaks and in dips. Those at the Fermi level are averaged over about 0.1 eV, so beside a steep edge they take in its tail.", "The rest of the states lies in shells that aren't named, such as most elements' outer s, or in no orbital, as between the atoms.", "These states are calculated without spin–orbit coupling, which would split Po 6p and Sb 5p.", "The remaining notes are on the crystal's structure and ground state.", "Nearly all the compounds of Po from which the hull is built are copies of like elements' compounds, so a missing competing phase is likelier than usual."], "caution": "The crystal's structure or ground state is in some doubt; see the notes after the results.", "structure": {"cell": {"a": 4.23, "c": 30.106}, "sites": [["Sb", "6c", 0, 0, 0.3873], ["Po", "6c", 0, 0, 0.2189], ["S", "3a", 0, 0, 0]], "relaxed_in": "r²SCAN+rVV10", "starting_structure": "a guess, made by putting other elements into another crystal's structure, with its cell estimated from like compounds, by learned potentials and a fit to DFT's volumes"}, "values": {"filled_shells": {"Sb 5s": {"electrons_per_atom": 1.9, "centre_eV": -8.8, "lower_mark_eV": -12.0, "upper_mark_eV": -1.9}, "Sb 5p": {"electrons_per_atom": 2.7, "centre_eV": null, "lower_mark_eV": null, "upper_mark_eV": -1.7}, "Po 6p": {"electrons_per_atom": 4.1, "centre_eV": -2.69, "lower_mark_eV": -6.0, "upper_mark_eV": -0.9}, "S 3p": {"electrons_per_atom": 4.6, "centre_eV": -3.33, "lower_mark_eV": -6.6, "upper_mark_eV": -1.0}}, "states_at_the_fermi_level_per_eV_per_atom": 0.001, "mean_states_per_eV_per_atom_in_ranges_from_the_fermi_level": {"−1.5 to 0 eV": 0.49, "−0.3 to 0 eV": 0.016, "0 to 0.3 eV": 0.002, "0 to 1.5 eV": 0.36}, "shares_at_the_fermi_level_percent": {"Po 6p": 41, "Sb 5p": 26, "Sb 5s": 14, "S 3p": 11, "the rest": 8}, "states_at_the_fermi_level_per_eV_per_atom_of_its_element": {"Sb 5s": 0.0, "Sb 5p": 0.001, "Po 6p": 0.001, "S 3p": 0.001}}, "ground_state": {"method": "r²SCAN+rVV10", "program": "our DFT code", "energy_above_hull_meV_per_atom": 8, "magnetic_order": "none"}, "notes_on_the_results": {"notes": ["Part of Sb 5p lies far down, among the s bands, which pull its lower mark down to −9.9 eV, and can pull its centre too, which comes out at −3.86 eV, so neither is given as a value.", "Within 1.5 eV of the Fermi level the density of states, per eV and atom and averaged over about 0.1 eV, is highest (0.96) at the lower end of that range. Unaveraged, it is under 0.002, as in a gap or a very light band, from about −0.13 to +0.23 eV.", "The remaining notes are on the crystal's structure and ground state.", "The ground state's bands, in r²SCAN+rVV10, touch or overlap only slightly, and that functional can close a real gap."]}, "run_times": {"this_property": ["Our DFT code, r²SCAN+rVV10 single point with density of states (5 atoms, 8×8×8 k-mesh, 18×18×18 k-mesh for the density of states): 41 s on 16 vCPUs (Intel Xeon)."]}}